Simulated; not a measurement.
{"formula": "Ba5GeBi2", "space_group": "Pnma", "property": "band gap", "method": {"name": "HSE06, without phonons or spin–orbit coupling, but for the values that name the coupling", "program": "dft", "known_error": "In our tests on 56 compounds of Tl, Pb or Bi, HSE06 without spin–orbit coupling missed the measured gap by 0.5 eV on average, and was usually too wide."}, "notes": ["HSE06's band edges were sought on its k-mesh, at points where the ground state's bands lie at or near their edges, and where its own levels pointed to a narrower gap. So a place that symmetry doesn't fix is usually taken from those bands, and is only rough.", "The change that spin–orbit coupling makes to the gap is from HSE06 made self-consistent with it.", "In our tests on 16 gaps under 4 eV, HSE06 with the coupling was 0.2 eV narrower than measured on average, and it can be 1 eV narrower in an ionic crystal.", "Coordinates of k are in the reciprocal axes of the conventional cell."], "caution": "The crystal's structure or ground state is in some doubt; see the notes after the results.", "structure": {"cell": {"a": 14.163, "b": 10.52, "c": 8.98}, "sites": [["Ba", "4c", -0.0001, 0.25, 0.0587], ["Ba", "4c", 0.2003, 0.25, 0.6474], ["Ba", "4c", 0.2846, 0.25, 0.1697], ["Ba", "8d", 0.0742, 0.5264, 0.319], ["Ge", "4c", 0.0112, 0.25, 0.4408], ["Bi", "8d", 0.1685, 0.006, 0.9368]], "relaxed_in": "r²SCAN+rVV10", "starting_structure": "a guess, made by putting other elements into another crystal's structure, and relaxing or resizing it with learned potentials"}, "values": {"band_gap_eV": 0.78, "gap_type": "indirect, but nearly direct", "valence_top_at": "near k = (0, 0, 0.2)", "conduction_bottom_at": "Γ", "least_direct_gap_eV": 0.81, "least_direct_gap_at": "Γ", "band_gap_with_spin_orbit_eV": 0.53, "gap_type_with_spin_orbit": "direct, or nearly so", "least_direct_gap_with_spin_orbit_eV": 0.53}, "ground_state": {"method": "r²SCAN+rVV10", "program": "dft", "energy_above_hull_meV_per_atom": 0, "band_gap_eV": 0.7, "band_gap_with_spin_orbit_eV": 0.47, "magnetic_order": "none"}, "notes_on_the_results": {"notes": ["At their nearest, the two edges' k-points lie 0.14 Å⁻¹ apart.", "The coupling changes the ground state's gap by at most a third, and on average narrows its direct gaps by under a third of the least one, so the bands are taken not to be inverted by it.", "The remaining notes are on the crystal's structure and ground state.", "The ground state's band edges weren't searched for again with spin–orbit coupling, so its gap with that may be too wide."]}, "run_times": {"this_property": ["HSE06 single point with band energies, 2 runs (32 atoms): 58 s (4 k-points, bands at 8 k-points) and 69 s (8 k-points, bands at 6 k-points) on 32 vCPUs (AMD EPYC).", "HSE06+SOC single point with band energies (32 atoms, 8 k-points, bands at 1 k-point): 5.2 min on 32 vCPUs (AMD EPYC).", "Together these used 3.9 vCPU-hours."]}}